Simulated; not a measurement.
{"material": "F-43m SiC(110) on Ia-3d Y₃Al₅O₁₂(110)", "family": "junctions of semiconductors and insulators", "design": {"substrate": "Y3Al5O12", "film": "SiC", "fit": 1}, "method": "One abrupt interface between two stoichiometric slabs in vacuum, at 0 K, with the film strained to the substrate. Indices are on the axes of each space group's standard setting. Each crystal was relaxed beforehand in r²SCAN+rVV10 in VASP. The learned potential PET-MAD ranked its faces and endings, and with D3 chose the arrangement, and but for magnetic metals and some other magnets set the film's thinning and inner displacements and each slab's far face, which DFT holds as they are. r²SCAN+rVV10 in our DFT code (PAW, 480 eV, dipole correction) relaxed up to 6 Å on each side of the interface, and the same atoms of each slab alone, for up to three pairs of endings. The values are those of the pair with the highest work of separation less the cost of its two cuts, which is the potential's less what the bare slabs gain in DFT. That pair's bare substrate is then looked up in a table, made once beforehand, of the slabs that this library's calculations relaxed for the same cut of that face. The lowest in the same cell and on the same k-mesh is taken, unless one on another mesh, or in a smaller cell that tiles this one, is clearly lower. Any with more paired anions is passed over. The table's slab is run as it stands, in this cell and on this k-mesh, and here it's 0.26 J/m² lower than the search's own. So the work of separation, the substrate's bare levels and the dipole are that slab's. The bare film is the search's own, and may not be its lowest. The field that carries the joined cell's band edges to the interface is still fitted with the search's own slab. Band edges are those of the unstrained bulk crystals in HSE06, plus any spin–orbit shift, lined up by the atoms' potentials in each slab's middle, and followed to the interface along any field there. The spin–orbit shifts of Y₃Al₅O₁₂ are from r²SCAN in VASP.", "check_against_measurements": {"summary": "The valence offsets were compared with published measurements on 103 pairs, whatever face was measured, and the conduction offsets on 40, many of them derived from measured gaps. They were 0.91 and 0.93 eV off (root mean square). Half of the valence offsets were within 0.38 eV, but 19 missed by over 1 eV, and the worst by 3.9 eV. Sorted afterwards, those with a face that is said to be made neutral by a partly filled plane, or with a warning of a field, did no better than predicting no change, and those with a gap of over 6 eV were about 1.2 eV off. The work and the dipole are unchecked. About a fifth of the library was added after this comparison: most of its magnets, ordered alloys and semimetals, every crystal of over 24 atoms, and those with Pr, Nd or a noble gas.", "properties": {"valence offset": {"bar": "missed, with a mean error in a change of 0.92 eV, against a bar of 0.35 and 1.76 for predicting no change", "least_change_taken_as_resolved": "0.95 eV"}, "conduction offset": {"bar": "missed, with a mean error in a change of 0.70 eV, against a bar of 0.35 and 1.42 for predicting no change", "least_change_taken_as_resolved": "0.95 eV"}}}, "known_limit": "Our DFT code often warns that a k-mesh, which is shifted off Γ, lacks the crystal's symmetry. For 107 bulk crystals with that warning, the HSE06 gaps were within 0.1 eV of VASP's. Its effect on the slabs is untested.", "warnings": ["Only those faces of Y₃Al₅O₁₂ that have small cells were tried, so it may have one of lower energy.", "Nothing tests how far the two crystals would react in time, or whether this interface could be grown. Other faces, endings or oxygen contents can give very different values."], "caution": "Some of these results are doubtful; see the notes after them.", "substrate": {"formula": "Y3Al5O12", "space_group": "Ia-3d", "lattice_lengths_A": [11.98, 11.98, 11.98], "face": "(110)", "cells_in_the_ending": 1, "outer_planes_before_relaxing": "O, YAl at 0.4 Å, O₃ at 1.0 Å, Y₂Al₂O₄ at 1.6 Å (the cut goes through a plane of O₄, and leaves it partly filled, with O)", "on_the_relaxed_bare_face": "each element's outermost atom lies at a depth of 0.0 Å for O, 0.6 Å for Y and 0.7 Å for Al", "hse06_gap_eV": 6.25, "r2scan_rvv10_gap_without_spin_orbit_coupling_eV": 5.06, "spin_orbit_coupling_included": true, "bare_ionisation_energy_eV": 7.45, "bare_electron_affinity_eV": 1.2}, "film": {"formula": "SiC", "space_group": "F-43m", "lattice_lengths_A": [4.35, 4.35, 4.35], "face": "(110)", "cells_in_the_ending": 1, "outer_planes_before_relaxing": "SiC, SiC at 1.5 Å", "on_the_relaxed_bare_face": "each element's outermost atom lies at a depth of 0.0 Å for C and 0.3 Å for Si", "note": "The lattice lengths are the unstrained crystal's, and the bare levels the strained film's.", "hse06_gap_eV": 2.22, "r2scan_rvv10_gap_without_spin_orbit_coupling_eV": 1.68, "spin_orbit_coupling_included": false, "bare_ionisation_energy_eV": 6.53, "bare_electron_affinity_eV": 4.3}, "fit": "8 cells of SiC(110) on 1 of Y₃Al₅O₁₂(110), with [1-12] along [1-1-1], in 101.5 Å² and 392 atoms; the film is strained by −2.6% and −2.6% in the plane and +1.0% along its normal", "values": {"valence_offset_eV": 1.75, "conduction_offset_eV": -2.27, "work_of_separation_J_per_m2": 1.65, "shortest_distance_across_A": 1.61, "interface_dipole_eV": 0.83, "alignment": "straddling (type I), with the lower conduction edge in SiC and the higher valence edge in SiC"}, "standard_errors": {}, "definitions": {"valence_offset_eV": "The film's valence edge less the substrate's.", "conduction_offset_eV": "The film's conduction edge less the substrate's.", "work_of_separation_J_per_m2": "The energy to part the interface into two relaxed slabs, with the film still strained.", "shortest_distance_across_A": "The shortest distance between an atom of the substrate and one of the film.", "interface_dipole_eV": "How far joining raises the film's levels against the substrate's, from where a common vacuum level puts them."}, "search": ["the learned potential PET-MAD, with D3's dispersion, relaxed 32 placings, and has a work of separation of 1.99 J/m² for this one, against its own bare slabs", "Y₃Al₅O₁₂ ends, before relaxing and in one cell of its face, in O, YAl at 0.4 Å, O₃ at 1.0 Å, Y₂Al₂O₄ at 1.6 Å (the cut goes through a plane of O₄, and leaves it partly filled, with O)", "SiC ends, before relaxing and in one cell of its face, in SiC, SiC at 1.5 Å"], "other_endings": [], "bonding": "shortest distance across 1.61 Å (Si–O, the film's atom first); contacts within 1.17 times their covalent radii and 0.7 Å of both atoms' shortest: Si–O 3.0 per nm² at 1.61–1.68 Å, C–Al 2.0 per nm² at 1.92–2.15 Å, C–Y 3.0 per nm² at 2.44–2.64 Å, Si–Y 2.0 per nm² at 2.96–3.40 Å", "structure": {"cell_A": [[10.375, 0.0, 0.0], [-3.458, 9.782, 0.0], [0.0, 0.0, 53.76]], "symbols": "O Y Al O O O Y Y Al Al O O O O O O O O Al Al Al Al O O O O O O O O Y Y Al Al O O O O Y Y Al Al O O O O Y Y Al Al O O O O O O O O Al Al Al Al O O O O O O O O Y Y Al Al O O O O Y Y Al Al O O O O Y Y Al Al O O O O O O O O Al Al Al Al O O O O O O O O Y Y Al Al O O O O Y Y Al Al O O O O Y Y Al Al O O O O O O O O Al Al Al Al O O O O O O O O Y Y Al Al O O O O Y Y Al Al O O O O Y Y Al Al O O O O O O O O Al Al Al Al O O O O O O O O Y Y Al Al O O O Y Al O Si C Si C Si C Si C Si C Si C Si C Si C Si C Si C Si C Si C Si C Si C Si C Si C Si C Si C Si C Si C Si C Si C Si C Si C Si C Si C Si C Si C Si C Si C Si C Si C Si C Si C Si C Si C Si C Si C Si C Si C Si C Si C Si C Si C Si C Si C Si C Si C Si C Si C Si C Si C Si C Si C Si C Si C Si C Si C Si C Si C Si C Si C Si C Si C Si C Si C Si C Si C Si C Si C Si C Si C Si C Si C Si C Si C Si C Si C Si C Si C Si C Si C Si C Si C Si C Si C Si C Si C Si C Si C Si C Si C Si C Si C Si C Si C", "substrate_atoms": 200, "positions_from_the_learned_potential_A": [[2.89, 2.3, 6.94], [6.27, 4.74, 7.29], [4.39, 2.21, 7.71], [6.03, 1.92, 7.04], [2.37, 5.06, 7.72], [-0.4, 4.88, 7.65], [1.13, 3.18, 7.81], [0.95, 6.58, 8.13], [4.17, 7.96, 8.34], [7.53, 1.71, 8.03], [9.15, 1.07, 7.94], [2.61, 8.51, 8.05], [7.46, 6.0, 8.39], [4.8, 3.78, 8.47], [4.73, 6.34, 8.28], [7.62, 3.45, 8.48], [0.26, 8.62, 9.01], [1.24, 1.22, 9.02], [10.16, 0.24, 9.23], [-1.57, 4.86, 9.07], [3.47, 4.93, 9.15], [1.76, 9.61, 9.27], [6.73, 1.01, 9.49], [5.3, 8.72, 9.4], [2.34, 3.56, 9.83], [-0.52, 6.25, 9.9], [-0.54, 3.62, 10.03], [2.37, 6.26, 10.0], [-2.57, 8.49, 10.09], [4.19, 1.4, 9.5], [6.21, 6.73, 10.13], [6.19, 3.14, 10.29], [2.49, 1.82, 10.06], [-0.86, 7.96, 10.16], [4.67, 4.9, 10.71], [7.5, 4.93, 10.73], [2.14, 9.02, 10.96], [9.82, 0.8, 10.94], [0.88, 4.87, 11.24], [7.76, 0.02, 11.38], [2.6, 7.35, 11.35], [9.49, 2.49, 11.3], [4.29, 7.56, 11.76], [7.8, 2.3, 11.77], [-0.49, 8.42, 11.88], [2.28, 1.38, 11.78], [4.28, 0.58, 12.38], [-2.61, 9.16, 12.3], [7.79, 5.51, 12.36], [4.31, 4.3, 12.32], [5.27, 2.79, 12.35], [6.8, 6.98, 12.38], [0.14, 3.12, 12.58], [1.59, 6.66, 12.58], [-0.89, 5.78, 12.72], [2.62, 4.0, 12.72], [5.65, 9.19, 13.25], [6.45, 0.59, 13.25], [6.92, 2.45, 13.41], [1.73, 2.45, 13.41], [5.19, 7.34, 13.41], [-0.0, 7.34, 13.41], [4.72, 5.48, 13.58], [7.38, 4.3, 13.58], [0.89, 8.89, 14.1], [0.84, 0.89, 14.1], [3.32, 1.77, 14.25], [-1.59, 8.01, 14.25], [8.51, 2.06, 14.41], [3.6, 7.72, 14.41], [-0.86, 4.28, 14.47], [2.59, 5.5, 14.47], [2.59, 9.17, 14.47], [9.51, 0.61, 14.47], [0.47, 6.26, 14.93], [1.26, 3.52, 14.93], [6.08, 7.16, 15.1], [6.02, 2.62, 15.1], [2.59, -0.0, 15.53], [6.05, 4.89, 15.53], [7.78, 7.34, 15.53], [4.32, 2.45, 15.53], [8.18, 5.67, 15.96], [3.92, 4.11, 15.96], [9.21, 0.08, 16.13], [2.9, 9.7, 16.13], [4.32, 7.95, 16.59], [7.78, 1.83, 16.59], [0.86, 3.06, 16.59], [0.86, 6.72, 16.59], [2.57, 6.26, 16.65], [-0.84, 3.52, 16.65], [4.02, 1.28, 16.82], [-2.29, 8.51, 16.82], [1.17, 1.36, 16.96], [0.56, 8.42, 16.96], [7.05, 3.83, 17.48], [5.05, 5.95, 17.48], [3.46, 4.89, 17.65], [5.19, -0.0, 17.65], [0.0, 0.0, 17.65], [-1.73, 4.89, 17.65], [-0.14, 5.95, 17.82], [1.87, 3.83, 17.82], [5.75, 8.42, 18.34], [6.35, 1.36, 18.34], [2.9, 8.51, 18.48], [9.21, 1.28, 18.48], [4.35, 3.52, 18.65], [7.75, 6.26, 18.65], [2.59, 1.83, 18.71], [-0.86, 7.95, 18.71], [6.05, 6.72, 18.71], [6.05, 3.06, 18.71], [-2.29, 9.7, 19.17], [4.02, 0.08, 19.17], [-1.26, 4.11, 19.34], [2.99, 5.67, 19.34], [4.32, 9.78, 19.77], [0.86, 4.89, 19.77], [-0.86, 2.45, 19.77], [2.59, 7.34, 19.77], [0.84, 2.62, 20.2], [0.89, 7.16, 20.2], [6.45, 3.52, 20.36], [5.65, 6.26, 20.36], [7.78, 5.5, 20.83], [4.32, 4.28, 20.83], [4.32, 0.61, 20.83], [-2.59, 9.17, 20.83], [-1.59, 7.72, 20.88], [3.32, 2.06, 20.88], [3.6, 8.01, 21.05], [8.51, 1.77, 21.05], [6.02, 0.89, 21.2], [6.08, 8.89, 21.2], [2.2, 4.3, 21.72], [-0.47, 5.48, 21.72], [-0.0, 7.34, 21.88], [5.19, 7.34, 21.88], [1.73, 2.45, 21.88], [6.92, 2.45, 21.88], [1.26, 0.59, 22.05], [0.47, 9.19, 22.05], [7.83, 3.99, 22.52], [4.28, 5.78, 22.56], [6.78, 6.63, 22.64], [5.33, 3.11, 22.73], [1.61, 6.99, 22.93], [0.13, 2.78, 22.92], [2.59, 9.12, 22.96], [9.48, 0.61, 22.94], [-0.85, 4.27, 22.95], [2.56, 5.52, 22.95], [7.39, 1.31, 23.42], [4.69, 8.35, 23.47], [2.64, 2.27, 23.53], [-0.88, 7.58, 23.54], [6.05, 4.89, 24.01], [2.58, 0.01, 23.88], [4.31, 2.49, 24.03], [-2.56, 7.3, 23.89], [4.68, 0.79, 24.39], [-3.02, 8.96, 24.28], [2.3, 4.88, 24.56], [-0.54, 4.87, 24.55], [0.96, 3.12, 25.09], [0.89, 6.69, 25.41], [4.29, 7.88, 25.15], [7.77, 1.8, 25.08], [9.46, 1.25, 25.26], [2.64, 8.54, 25.22], [7.49, 6.18, 25.16], [4.63, 3.66, 25.34], [4.73, 6.21, 25.51], [7.47, 3.48, 25.24], [0.22, 8.75, 26.37], [1.61, 0.99, 25.8], [-3.34, 9.63, 25.89], [-1.72, 4.89, 26.03], [3.32, 4.93, 26.13], [5.1, 0.11, 26.02], [6.78, 1.09, 26.41], [5.34, 8.72, 26.35], [2.49, 3.34, 26.86], [-0.86, 6.37, 26.86], [-0.39, 3.74, 26.72], [2.33, 6.2, 26.79], [-2.67, 8.48, 27.1], [4.42, 1.39, 27.06], [6.38, 6.61, 27.12], [5.87, 3.17, 27.2], [2.7, 1.6, 27.11], [-1.01, 8.01, 27.46], [4.84, 5.21, 28.13], [7.34, 4.76, 27.28], [1.89, 0.79, 28.43], [8.0, 0.1, 27.98], [-0.38, 3.19, 28.28], [8.4, 2.52, 28.54], [6.78, 5.98, 46.56], [6.95, 7.69, 46.82], [6.1, 8.29, 45.29], [7.83, 5.24, 45.25], [6.96, 5.85, 43.67], [6.95, 7.7, 43.7], [6.1, 8.29, 42.15], [7.82, 5.25, 42.14], [6.96, 5.85, 40.59], [6.95, 7.69, 40.59], [6.1, 8.29, 39.04], [7.81, 5.25, 39.04], [6.96, 5.85, 37.49], [6.95, 7.69, 37.49], [6.1, 8.29, 35.93], [7.81, 5.25, 35.93], [6.95, 5.85, 34.39], [6.96, 7.7, 34.4], [6.12, 8.28, 32.87], [7.8, 5.24, 32.86], [6.97, 5.78, 31.25], [7.02, 7.63, 31.32], [6.0, 8.36, 30.04], [7.88, 5.17, 29.8], [1.6, 5.98, 46.56], [1.77, 7.69, 46.82], [0.91, 8.29, 45.29], [2.64, 5.24, 45.25], [1.77, 5.85, 43.67], [1.76, 7.7, 43.7], [0.91, 8.29, 42.15], [2.63, 5.25, 42.14], [1.78, 5.85, 40.59], [1.76, 7.69, 40.59], [0.91, 8.29, 39.04], [2.63, 5.25, 39.04], [1.78, 5.85, 37.49], [1.76, 7.69, 37.49], [0.91, 8.29, 35.93], [2.63, 5.25, 35.93], [1.78, 5.84, 34.39], [1.77, 7.69, 34.39], [0.94, 8.31, 32.86], [2.63, 5.24, 32.85], [1.8, 5.84, 31.28], [1.81, 7.68, 31.3], [0.8, 8.38, 29.98], [2.57, 5.31, 29.77], [5.05, 3.53, 46.56], [5.22, 5.24, 46.82], [4.37, 5.85, 45.29], [6.1, 2.79, 45.25], [5.23, 3.41, 43.67], [5.22, 5.25, 43.7], [4.37, 5.85, 42.15], [6.09, 2.8, 42.14], [5.23, 3.4, 40.59], [5.22, 5.25, 40.59], [4.37, 5.85, 39.04], [6.08, 2.8, 39.04], [5.23, 3.4, 37.49], [5.22, 5.25, 37.49], [4.37, 5.85, 35.93], [6.08, 2.8, 35.93], [5.23, 3.41, 34.37], [5.21, 5.26, 34.36], [4.38, 5.84, 32.78], [6.05, 2.82, 32.8], [5.17, 3.46, 31.22], [5.19, 5.29, 31.17], [4.24, 5.86, 29.51], [6.02, 2.82, 29.72], [8.51, 1.08, 46.56], [8.68, 2.8, 46.82], [7.83, 3.4, 45.29], [9.56, 0.35, 45.25], [8.69, 0.96, 43.67], [8.67, 2.81, 43.7], [7.83, 3.4, 42.15], [9.55, 0.36, 42.14], [8.69, 0.96, 40.59], [8.68, 2.8, 40.59], [7.83, 3.4, 39.04], [9.54, 0.36, 39.04], [8.69, 0.96, 37.49], [8.68, 2.8, 37.49], [7.83, 3.4, 35.93], [9.54, 0.36, 35.93], [8.7, 0.96, 34.39], [8.66, 2.8, 34.39], [7.8, 3.4, 32.85], [9.56, 0.34, 32.84], [8.75, 0.95, 31.27], [8.65, 2.78, 31.32], [7.71, 3.38, 29.81], [9.64, 0.31, 29.72], [-0.13, 3.53, 46.56], [0.04, 5.24, 46.82], [-0.82, 5.85, 45.29], [0.91, 2.79, 45.25], [0.04, 3.41, 43.67], [0.03, 5.25, 43.7], [-0.82, 5.85, 42.15], [0.9, 2.8, 42.14], [0.05, 3.4, 40.59], [0.03, 5.25, 40.59], [-0.82, 5.85, 39.04], [0.9, 2.8, 39.04], [0.05, 3.4, 37.49], [0.03, 5.25, 37.49], [-0.82, 5.85, 35.93], [0.9, 2.8, 35.93], [0.03, 3.4, 34.39], [0.04, 5.25, 34.39], [-0.84, 5.86, 32.86], [0.88, 2.8, 32.84], [-0.01, 3.42, 31.33], [0.05, 5.26, 31.32], [-0.95, 5.92, 29.92], [0.8, 2.84, 29.76], [3.32, 1.08, 46.56], [3.49, 2.8, 46.82], [2.64, 3.4, 45.29], [4.37, 0.35, 45.25], [3.5, 0.96, 43.67], [3.49, 2.81, 43.7], [2.64, 3.4, 42.15], [4.36, 0.36, 42.14], [3.51, 0.96, 40.59], [3.49, 2.8, 40.59], [2.64, 3.4, 39.04], [4.35, 0.36, 39.04], [3.51, 0.96, 37.49], [3.49, 2.8, 37.49], [2.64, 3.4, 35.93], [4.35, 0.36, 35.93], [3.51, 0.96, 34.39], [3.48, 2.8, 34.38], [2.63, 3.41, 32.84], [4.36, 0.37, 32.84], [3.5, 0.96, 31.26], [3.45, 2.8, 31.24], [2.41, 3.6, 29.91], [4.38, 0.31, 29.79], [3.32, 8.42, 46.56], [6.95, 0.35, 46.82], [6.1, 0.96, 45.29], [4.37, 7.68, 45.25], [3.5, 8.3, 43.67], [6.95, 0.36, 43.7], [6.1, 0.96, 42.15], [4.36, 7.69, 42.14], [3.51, 8.29, 40.59], [6.95, 0.36, 40.59], [6.1, 0.96, 39.04], [4.35, 7.69, 39.04], [3.51, 8.29, 37.49], [6.95, 0.36, 37.49], [6.1, 0.96, 35.93], [4.35, 7.69, 35.93], [3.52, 8.29, 34.36], [6.95, 0.36, 34.38], [6.1, 0.96, 32.84], [4.38, 7.69, 32.78], [3.55, 8.28, 31.19], [7.01, 0.34, 31.27], [5.88, 1.11, 30.04], [4.41, 7.73, 29.56], [-1.86, 8.42, 46.56], [1.77, 0.35, 46.82], [0.91, 0.96, 45.29], [-0.82, 7.68, 45.25], [-1.68, 8.3, 43.67], [1.76, 0.36, 43.7], [0.91, 0.96, 42.15], [-0.83, 7.69, 42.14], [-1.68, 8.29, 40.59], [1.76, 0.36, 40.59], [0.91, 0.96, 39.04], [-0.83, 7.69, 39.04], [-1.68, 8.29, 37.49], [1.76, 0.36, 37.49], [0.91, 0.96, 35.93], [-0.83, 7.69, 35.93], [-1.67, 8.3, 34.38], [1.77, 0.36, 34.39], [0.93, 0.95, 32.84], [-0.81, 7.71, 32.8], [-1.66, 8.31, 31.23], [1.77, 0.36, 31.27], [0.95, 1.01, 29.73], [-0.78, 7.68, 29.57]], "relaxed_positions_A": [[2.89, 2.3, 6.94], [6.27, 4.74, 7.29], [4.39, 2.21, 7.71], [6.03, 1.92, 7.04], [2.37, 5.06, 7.72], [-0.4, 4.88, 7.65], [1.13, 3.18, 7.81], [0.95, 6.58, 8.13], [4.17, 7.96, 8.34], [7.53, 1.71, 8.03], [9.15, 1.07, 7.94], [2.61, 8.51, 8.05], [7.46, 6.0, 8.39], [4.8, 3.78, 8.47], [4.73, 6.34, 8.28], [7.62, 3.45, 8.48], [0.26, 8.62, 9.01], [1.24, 1.22, 9.02], [10.16, 0.24, 9.23], [-1.57, 4.86, 9.07], [3.47, 4.93, 9.15], [1.76, 9.61, 9.27], [6.73, 1.01, 9.49], [5.3, 8.72, 9.4], [2.34, 3.56, 9.83], [-0.52, 6.25, 9.9], [-0.54, 3.62, 10.03], [2.37, 6.26, 10.0], [-2.57, 8.49, 10.09], [4.19, 1.4, 9.5], [6.21, 6.73, 10.13], [6.19, 3.14, 10.29], [2.49, 1.82, 10.06], [-0.86, 7.96, 10.16], [4.67, 4.9, 10.71], [7.5, 4.93, 10.73], [2.14, 9.02, 10.96], [9.82, 0.8, 10.94], [0.88, 4.87, 11.24], [7.76, 0.02, 11.38], [2.6, 7.35, 11.35], [9.49, 2.49, 11.3], [4.29, 7.56, 11.76], [7.8, 2.3, 11.77], [-0.49, 8.42, 11.88], [2.28, 1.38, 11.78], [4.28, 0.58, 12.38], [-2.61, 9.16, 12.3], [7.79, 5.51, 12.36], [4.31, 4.3, 12.32], [5.27, 2.79, 12.35], [6.8, 6.98, 12.38], [0.14, 3.12, 12.58], [1.59, 6.66, 12.58], [-0.89, 5.78, 12.72], [2.62, 4.0, 12.72], [5.65, 9.19, 13.25], [6.45, 0.59, 13.25], [6.92, 2.45, 13.41], [1.73, 2.45, 13.41], [5.19, 7.34, 13.41], [0.0, 7.34, 13.41], [4.72, 5.48, 13.58], [7.38, 4.3, 13.58], [0.89, 8.89, 14.1], [0.84, 0.89, 14.1], [3.32, 1.77, 14.25], [-1.59, 8.01, 14.25], [8.51, 2.06, 14.41], [3.6, 7.72, 14.41], [-0.86, 4.28, 14.47], [2.59, 5.5, 14.47], [2.59, 9.17, 14.47], [9.51, 0.61, 14.47], [0.47, 6.26, 14.93], [1.26, 3.52, 14.93], [6.08, 7.16, 15.1], [6.02, 2.62, 15.1], [2.59, 0.0, 15.53], [6.05, 4.89, 15.53], [7.78, 7.34, 15.53], [4.32, 2.45, 15.53], [8.18, 5.67, 15.96], [3.92, 4.11, 15.96], [9.21, 0.08, 16.13], [2.9, 9.7, 16.13], [4.32, 7.95, 16.59], [7.78, 1.83, 16.59], [0.86, 3.06, 16.59], [0.86, 6.72, 16.59], [2.57, 6.26, 16.65], [-0.84, 3.52, 16.65], [4.02, 1.28, 16.82], [-2.29, 8.51, 16.82], [1.17, 1.36, 16.96], [0.56, 8.42, 16.96], [7.05, 3.83, 17.48], [5.05, 5.95, 17.48], [3.46, 4.89, 17.65], [5.19, 0.0, 17.65], [0.0, 0.0, 17.65], [-1.73, 4.89, 17.65], [-0.14, 5.95, 17.82], [1.87, 3.83, 17.82], [5.75, 8.42, 18.34], [6.35, 1.36, 18.34], [2.9, 8.51, 18.48], [9.21, 1.28, 18.48], [4.35, 3.52, 18.65], [7.75, 6.26, 18.65], [2.59, 1.83, 18.71], [-0.86, 7.95, 18.71], [6.05, 6.72, 18.71], [6.05, 3.06, 18.71], [-2.29, 9.7, 19.17], [4.02, 0.08, 19.17], [-1.26, 4.11, 19.34], [2.99, 5.67, 19.34], [4.32, 9.78, 19.77], [0.86, 4.89, 19.77], [-0.86, 2.45, 19.77], [2.59, 7.34, 19.77], [0.84, 2.62, 20.2], [0.89, 7.16, 20.2], [6.45, 3.52, 20.36], [5.65, 6.26, 20.36], [7.78, 5.5, 20.83], [4.32, 4.28, 20.83], [4.32, 0.61, 20.83], [-2.59, 9.17, 20.83], [-1.59, 7.72, 20.88], [3.32, 2.06, 20.88], [3.6, 8.01, 21.05], [8.51, 1.77, 21.05], [6.02, 0.89, 21.2], [6.08, 8.89, 21.2], [2.2, 4.3, 21.72], [-0.47, 5.48, 21.72], [0.0, 7.34, 21.88], [5.19, 7.34, 21.88], [1.73, 2.45, 21.88], [6.92, 2.45, 21.88], [1.26, 0.59, 22.05], [0.47, 9.19, 22.05], [7.82, 3.98, 22.54], [4.28, 5.78, 22.58], [6.79, 6.64, 22.65], [5.33, 3.12, 22.73], [1.6, 6.99, 22.95], [0.12, 2.79, 22.93], [2.6, 9.12, 22.95], [9.48, 0.61, 22.94], [-0.86, 4.28, 22.95], [2.56, 5.52, 22.96], [7.39, 1.31, 23.43], [4.71, 8.35, 23.47], [2.64, 2.28, 23.53], [-0.87, 7.57, 23.55], [6.06, 4.89, 24.0], [2.58, 0.01, 23.86], [4.31, 2.49, 24.02], [-2.55, 7.3, 23.89], [4.68, 0.79, 24.38], [-3.01, 8.95, 24.29], [2.3, 4.89, 24.58], [-0.54, 4.88, 24.55], [0.97, 3.12, 25.08], [0.88, 6.69, 25.41], [4.29, 7.87, 25.15], [7.77, 1.8, 25.09], [9.45, 1.24, 25.29], [2.64, 8.54, 25.22], [7.5, 6.17, 25.17], [4.61, 3.66, 25.33], [4.73, 6.21, 25.52], [7.46, 3.47, 25.26], [0.22, 8.74, 26.37], [1.62, 1.0, 25.8], [-3.32, 9.63, 25.9], [-1.71, 4.88, 26.03], [3.33, 4.95, 26.15], [5.09, 0.11, 26.01], [6.78, 1.07, 26.41], [5.34, 8.71, 26.37], [2.51, 3.36, 26.92], [-0.86, 6.35, 26.89], [-0.38, 3.73, 26.71], [2.33, 6.23, 26.81], [-2.68, 8.48, 27.13], [4.41, 1.38, 27.06], [6.39, 6.59, 27.13], [5.86, 3.17, 27.18], [2.7, 1.61, 27.11], [-1.01, 8.01, 27.47], [4.83, 5.21, 28.12], [7.34, 4.74, 27.3], [1.87, 0.8, 28.42], [7.96, 0.06, 27.97], [-0.36, 3.13, 28.26], [8.39, 2.52, 28.52], [6.79, 5.99, 46.58], [6.96, 7.7, 46.83], [6.11, 8.31, 45.3], [7.84, 5.25, 45.26], [6.97, 5.87, 43.69], [6.96, 7.71, 43.71], [6.11, 8.31, 42.16], [7.83, 5.26, 42.15], [6.97, 5.86, 40.6], [6.96, 7.71, 40.6], [6.11, 8.31, 39.05], [7.82, 5.26, 39.05], [6.97, 5.86, 37.5], [6.96, 7.71, 37.5], [6.11, 8.31, 35.94], [7.82, 5.26, 35.94], [6.97, 5.86, 34.39], [6.97, 7.7, 34.41], [6.13, 8.3, 32.87], [7.8, 5.26, 32.85], [6.97, 5.82, 31.24], [7.03, 7.66, 31.34], [6.04, 8.36, 30.02], [7.86, 5.24, 29.74], [1.61, 5.99, 46.58], [1.78, 7.7, 46.83], [0.92, 8.31, 45.3], [2.65, 5.25, 45.26], [1.78, 5.87, 43.69], [1.77, 7.71, 43.71], [0.92, 8.31, 42.16], [2.64, 5.26, 42.15], [1.79, 5.86, 40.6], [1.77, 7.71, 40.6], [0.92, 8.31, 39.05], [2.64, 5.26, 39.05], [1.79, 5.86, 37.5], [1.77, 7.71, 37.5], [0.92, 8.31, 35.94], [2.64, 5.26, 35.94], [1.79, 5.86, 34.39], [1.78, 7.71, 34.4], [0.94, 8.33, 32.86], [2.64, 5.27, 32.85], [1.79, 5.85, 31.27], [1.83, 7.68, 31.31], [0.84, 8.38, 29.98], [2.54, 5.33, 29.72], [5.06, 3.54, 46.58], [5.23, 5.26, 46.83], [4.38, 5.86, 45.3], [6.11, 2.81, 45.26], [5.24, 3.42, 43.69], [5.23, 5.27, 43.71], [4.38, 5.86, 42.16], [6.1, 2.82, 42.15], [5.24, 3.42, 40.6], [5.23, 5.26, 40.6], [4.38, 5.86, 39.05], [6.09, 2.82, 39.05], [5.24, 3.42, 37.5], [5.23, 5.26, 37.5], [4.38, 5.86, 35.94], [6.09, 2.82, 35.94], [5.24, 3.42, 34.38], [5.22, 5.27, 34.38], [4.39, 5.86, 32.79], [6.05, 2.84, 32.81], [5.18, 3.47, 31.22], [5.2, 5.3, 31.17], [4.25, 5.86, 29.52], [6.03, 2.83, 29.72], [8.52, 1.1, 46.58], [8.69, 2.81, 46.83], [7.84, 3.42, 45.3], [9.57, 0.36, 45.26], [8.7, 0.98, 43.69], [8.68, 2.82, 43.71], [7.84, 3.42, 42.16], [9.56, 0.37, 42.15], [8.7, 0.97, 40.6], [8.69, 2.82, 40.6], [7.84, 3.42, 39.05], [9.55, 0.37, 39.05], [8.7, 0.97, 37.5], [8.69, 2.82, 37.5], [7.84, 3.42, 35.94], [9.55, 0.37, 35.94], [8.71, 0.97, 34.39], [8.68, 2.81, 34.39], [7.81, 3.42, 32.85], [9.57, 0.36, 32.84], [8.77, 0.97, 31.26], [8.66, 2.81, 31.31], [7.73, 3.4, 29.78], [9.65, 0.31, 29.71], [-0.12, 3.54, 46.58], [0.05, 5.26, 46.83], [-0.81, 5.86, 45.3], [0.92, 2.81, 45.26], [0.05, 3.42, 43.69], [0.04, 5.27, 43.71], [-0.81, 5.86, 42.16], [0.91, 2.82, 42.15], [0.06, 3.42, 40.6], [0.04, 5.26, 40.6], [-0.81, 5.86, 39.05], [0.91, 2.82, 39.05], [0.06, 3.42, 37.5], [0.04, 5.26, 37.5], [-0.81, 5.86, 35.94], [0.91, 2.82, 35.94], [0.05, 3.42, 34.4], [0.04, 5.27, 34.4], [-0.83, 5.87, 32.86], [0.89, 2.82, 32.85], [-0.0, 3.44, 31.33], [0.04, 5.28, 31.32], [-0.94, 5.96, 29.92], [0.8, 2.85, 29.76], [3.33, 1.1, 46.58], [3.5, 2.81, 46.83], [2.65, 3.42, 45.3], [4.38, 0.36, 45.26], [3.51, 0.98, 43.69], [3.5, 2.82, 43.71], [2.65, 3.42, 42.16], [4.37, 0.37, 42.15], [3.52, 0.97, 40.6], [3.5, 2.82, 40.6], [2.65, 3.42, 39.05], [4.36, 0.37, 39.05], [3.52, 0.97, 37.5], [3.5, 2.82, 37.5], [2.65, 3.42, 35.94], [4.36, 0.37, 35.94], [3.52, 0.98, 34.39], [3.5, 2.82, 34.39], [2.63, 3.43, 32.84], [4.36, 0.39, 32.84], [3.49, 0.98, 31.25], [3.44, 2.83, 31.23], [2.41, 3.62, 29.87], [4.4, 0.32, 29.8], [3.33, 8.44, 46.58], [6.96, 0.37, 46.83], [6.11, 0.97, 45.3], [4.38, 7.7, 45.26], [3.51, 8.31, 43.69], [6.96, 0.38, 43.71], [6.11, 0.97, 42.16], [4.37, 7.71, 42.15], [3.52, 8.31, 40.6], [6.96, 0.37, 40.6], [6.11, 0.97, 39.05], [4.36, 7.71, 39.05], [3.52, 8.31, 37.5], [6.96, 0.37, 37.5], [6.11, 0.97, 35.94], [4.36, 7.71, 35.94], [3.53, 8.3, 34.38], [6.97, 0.37, 34.39], [6.11, 0.99, 32.86], [4.39, 7.71, 32.81], [3.57, 8.28, 31.21], [7.03, 0.35, 31.27], [5.89, 1.14, 30.09], [4.42, 7.74, 29.57], [-1.85, 8.44, 46.58], [1.78, 0.37, 46.83], [0.92, 0.97, 45.3], [-0.81, 7.7, 45.26], [-1.67, 8.31, 43.69], [1.77, 0.38, 43.71], [0.92, 0.97, 42.16], [-0.82, 7.71, 42.15], [-1.67, 8.31, 40.6], [1.77, 0.37, 40.6], [0.92, 0.97, 39.05], [-0.82, 7.71, 39.05], [-1.67, 8.31, 37.5], [1.77, 0.37, 37.5], [0.92, 0.97, 35.94], [-0.82, 7.71, 35.94], [-1.66, 8.32, 34.38], [1.78, 0.37, 34.39], [0.93, 0.97, 32.84], [-0.8, 7.72, 32.81], [-1.64, 8.33, 31.23], [1.78, 0.38, 31.28], [0.96, 1.0, 29.73], [-0.77, 7.72, 29.59]], "largest_force_eV_per_A": 0.022}, "notes_on_the_results": {"warnings": ["Y₃Al₅O₁₂'s bare levels, and so the dipole, are those of its partly filled plane, and may be far from a real surface's. So may the line-up, where the crystals hardly bond.", "The joined cell has rearranged, moving an atom of O in Y₃Al₅O₁₂ by 2.4 Å, and another search could end elsewhere.", "The crystals have begun to react or mix, and the values include that. These atoms have lost at least half of their shortest bonds to their own crystal, and are bonded to the other: 1 O of Y₃Al₅O₁₂ (from Al to Si).", "Alone, the slab of Y₃Al₅O₁₂ has rearranged, moving an atom of O by 2.8 Å. Its bare levels are that slab's, and the work is measured against it.", "The method joins the film to the table's slab again only where under 0.5 J/m² of work is left, so this joined cell is the search's own, and may not be the lowest. A lower one would have a higher work, and could have another line-up and dipole.", "The comparison with measurements had each search's own bare slabs and joined cell, so it doesn't test a work that is found this way."]}, "run_times": ["structure search with the learned potential PET-MAD and D3 (392 atoms): 1,371 s on 16 vCPUs (Intel Xeon).", "r²SCAN+rVV10 potentials and edges of a bulk crystal in our DFT code, 2 runs (2 to 80 atoms): 6 to 13 s each on 16 vCPUs (AMD EPYC, Intel Xeon).", "HSE06 band edges of a bulk crystal in our DFT code (80 atoms): 28 s on 60 vCPUs (AMD EPYC).", "HSE06 band edges of a bulk crystal in our DFT code (2 atoms): 8 s on 16 vCPUs (Intel Xeon).", "r²SCAN+rVV10 relaxation of a slab in our DFT code, 3 runs (192 to 392 atoms): 144 to 1,051 s each on 16 vCPUs (AMD EPYC).", "r²SCAN+rVV10 single point of a slab in our DFT code, 3 runs (192 to 392 atoms): 67 to 203 s each on 16 vCPUs (AMD EPYC, Intel Xeon).", "r²SCAN+rVV10 single point of the table's slab in our DFT code (200 atoms): 101 s on 16 vCPUs (AMD EPYC).", "HSE06 band edges of Y₃Al₅O₁₂, at listed points and over the zone, in our DFT code (80 atoms): 61 s on 16 vCPUs (AMD EPYC).", "HSE06 band edges of SiC, at listed points and over the zone, in our DFT code (2 atoms): 7 s on 16 vCPUs (Intel Xeon)."]}